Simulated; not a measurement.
{"film": "amorphous In–Mg oxide (In:Mg = 5:1)", "defect": "one H in an oxygen vacancy", "series": "Single H atoms in oxygen vacancies in amorphous In–Mg oxide (In:Mg = 5:1), from site to site", "method": "Plane-wave PAW DFT in our DFT code, at the one k-point (¼, ¼, ¼) and at the film's own fixed lattice. r²SCAN found the structures, with the middle of a smooth cutoff at 330 eV in the searches and then at 540 eV. HSE06, DD-PBE0 and HISS are single points at those structures, at 510 eV. DD-PBE0 has 1/ε∞ = 0.254 of exact exchange, by the film's calculated ε∞, and HISS is a double range-separated hybrid. An even number of electrons was relaxed without spin, and then tested for a lower magnetic state in r²SCAN, but in the hybrids only at saddles with a narrow gap. \"HSE06, relaxed\" is no single point, but has each structure converged again in HSE06. At each charge DFT relaxed starting structures about the site, and for a full shell that stayed there a learned potential proposed more. The lowest form at the site was taken, which needn't be the lowest in the cell. Where hops were searched, it then settled, step by step, into any lower minimum that it reaches with its electrons kept, either over less than 0.2 eV or, if that minimum is no hop away, by a way no higher than its lowest hop. Values are for the settled form unless they say otherwise. Only forms with the H on metal were searched, and a hydroxyl beside trapped electrons may lie lower, as one did by 1.1 eV in r²SCAN in a cell of amorphous SnO₂. Further electrons count as the defect's if a metal within 4.2 Å of the H has a good share of them, so their trap may be a new bond beside it. Some starts at −1 moved metals, an O or the H by 1 to 3 Å to make room for one, and how fast such a form arises is unknown. The learned potential followed up only the first round of those starts, and only where that gave a new or lower form. A hop moves an O or H by over 1.5 Å to another site, or changes what an H is bonded to. It keeps any trapped electrons at every minimum and saddle on its way, and in r²SCAN has a barrier back of at least 0.15 eV. Its barrier is r²SCAN's highest saddle over the start, with no zero-point energy or correction for images. Where it has several, those within 0.1 eV of that one were tested too, and some lower ones, as where its prefactor is large. Its rate adds the waiting time over any of them that lengthens the wait by a quarter or more in some method. An untested one may still be the slowest. A rate is along that one way, and counts no time in any minimum but the start. A hop's end may fall further. A single hop may be undone, so these aren't the activation energies of diffusion. Climbing-image nudged elastic bands (NEBs) ran towards the likeliest neighbouring minima. A saddle was sought at each hump, and any that converged was relaxed down both sides, until saddles, or NEBs with no hump, joined the two ends, or a few rounds had run. The lowest hops found are given, with each sort of end in turn. Rates are from harmonic transition-state theory with quantum modes and no thermal expansion, times Skodje and Truhlar's tunnelling factor for a parabolic barrier. A prefactor is one saddle's rate divided by exp(−barrier/kT), so it includes the zero-point energy, which the barrier leaves out. Every method's rate has r²SCAN's prefactor, in which any other mode within 15 cm⁻¹ of zero counts as 15. The modes are the whole cell's, at the lower cutoff. Structures and charges are r²SCAN's. A metal counts as bonded to O and to H within 2.65 and 2.45 Å for In and 2.65 and 2.45 Å for Mg. A bond to O is broken or made if it passes that by 0.15 Å on both sides. Coordinates are in Å from the O, the vacant site, the H or the middle of two H.", "film's_making": "The film is modelled by 6 cubic and periodic cells of 145 atoms, with no surface and no hydrogen of their own. They're fully oxidised (In at +3, Mg at +2), so no cation dopes them, and they have no carriers. A learned potential cooled each from a melt, at 30 K/ps from 1,900 to 700 K, at no pressure. Its cations began mixed at random, and cells so small can't show whether they would separate. 2 more of this film's cells were dropped for beginning to crystallise. r²SCAN relaxed the cells to zero pressure, though a cube keeps a shear stress, mostly of 1 to 2 GPa, and aged them: it put a vacancy (neutral, and +2) or a proton at each O, or a hydride beside each metal atom, relaxed, undid that and relaxed again, and kept forms that were over 0.04 eV lower with no O–O or metal–metal bond. A wider search can still find lower ones. A sputtered or ALD film isn't made so, and its structure may differ.", "known_errors": "A random sample of defects was repeated, across some tens of amorphous oxides of In or Sn with various other cations. At the same structures, 55 r²SCAN barriers differed in VASP by 0.04 eV (root mean square; 5% of their mean). Against the RPA at the same structures, 227 barriers differed by 14% of their mean in r²SCAN, 8% in HSE06, 7% in DD-PBE0 and 18% in HISS (root mean squares). On average r²SCAN's were 7% lower, and HISS's 7% higher. The following tests are of the same methods in amorphous In–Ga–Zn oxides, and not in this film. At 34 sites r²SCAN's search was repeated with twice the effort and another seed. Of their 50 lowest barriers, 37 stayed within 0.05 eV. The rest moved by a median of 24%, and three several-fold, mostly as the defect began in another form. At the full cutoff and with opposite finite differences, 12 hops' r²SCAN prefactors moved by 0.08 of a decade (root mean square; 20%), but the harmonic approximation itself wasn't tested. Converged again in cells eight times as large, in r²SCAN at the lower cutoff, 61 barriers moved by 0.10 eV (root mean square; 12% of their mean), and most where the defect rearranges the film widely. Nine more had saddles whose filled level lay over r²SCAN's conduction edge or within 0.3 eV of it, and at least four of those ionised. Even with their electrons kept at the defect, the nine fell by 25% on average (17% in HSE06 at those structures), and two by over 75%.", "lab_check": "Nothing that this method gives for defects in this film has been checked against measurements. Against six measured amorphous oxides with Sn or Mg, HSE06's gaps were on average 31% too narrow, and HISS's and DD-PBE0's 12 and 15% off (root mean squares). What follows is of the same method in oxides of In, Ga and Zn alone. We found no measured barrier or rate that is known to be this defect's, so these values are unchecked. Models of films' anneals and transistors' drift that were built on like calculations have missed their tests against measurements.", "cell": {"atoms": "In50 Mg10 O85", "side_Å": 12.32, "film's_density_g/cm³": 6.47}, "site": "cell 3, site 125 (In3Mg), an O that was chosen at random, apart from its cell's others", "charges": [{"charge": "+1", "start": {"vacant_O_site_in_the_perfect_film": {"its_metals_(and_how_many_O_each_has)": "Mg at 2.05 Å (5 O), In at 2.07 Å (5 O), In at 2.32 Å (6 O), In at 2.35 Å (6 O)", "Bader_charge_e": -1.37, "electron's_potential_energy_over_the_mean_at_O_eV": 0.09}, "hydrogen_is": "H on metal", "hydrogen": [{"nearest_O_Å": 2.713, "its_metals": "In at 1.78 Å (4 O), Mg at 2.15 Å (4 O)", "Bader_charge_e": -0.48}]}, "search": "36 relaxations at neighbouring places, 24 NEBs and 34 saddles", "ionising": "It can give electrons to the conduction band, as it becomes a hydroxyl. In r²SCAN the lowest such way found has its top 1.35 eV over the start. That is only an upper bound, and has no rate, since the band lies well over its true edge at this k-point.", "hops": [{"hop": "from H on metal to a hydroxyl", "saddles_on_the_way": 1, "H_moves_Å": [1.76], "film's_change": {"furthest_move": "O by 0.49 Å", "bonds_broken": "1 In–O"}, "saddle": {"its_unstable_mode_moves_most": "H", "hydrogen": [{"nearest_O_Å": 1.485, "its_metals": "In at 1.91 Å (4 O), Mg at 2.19 Å (4 O)", "Bader_charge_e": -0.05}], "atoms_within_3.5_Å_of_the_moving_H_xyz": "H 0.00 0.00 0.00; O -0.97 1.10 0.19; In 0.53 -1.83 -0.16; Mg 0.80 1.87 0.82; O -1.80 -1.82 0.08; In -2.20 -0.25 1.43; O 1.25 2.37 -1.05; O -0.50 0.23 -2.83; O -0.68 -0.44 2.79; In -1.72 1.63 -1.84; In 1.50 0.86 -2.48; O 1.82 -1.18 -2.27; O 1.71 1.11 2.59; O 1.52 -2.66 1.64", "imaginary_wavenumber_cm⁻¹": 1062}, "end": {"hydrogen_is": "a hydroxyl", "hydrogen": [{"nearest_O_Å": 0.98, "next_O_Å": 2.4, "between_those_O_Å": 2.92, "nearest_O's_metals": "Mg at 2.08 Å (4 O), In at 2.28 Å (6 O), In at 2.31 Å (5 O)", "Bader_charge_e": 0.51}], "trapped_electrons": {"of_the_highest_filled_level": "In with 4 O has 25% (and gains 0.81 e)"}}, "end_over_the_start_eV": {"r²SCAN": 0.08, "HSE06": 0.03, "DD-PBE0": 0.07, "HISS": 0.31, "HSE06, relaxed": 0.07}, "barrier_eV": {"r²SCAN": 0.91, "HSE06": 0.97, "DD-PBE0": 0.99, "HISS": 1.2, "HSE06, relaxed": 0.93}, "barrier's_range_across_methods": {"eV": 0.3, "percent_of_their_mean": 29}, "zero-point_change_eV": -0.06, "rates": {"100 °C": {"prefactor_THz": 190.0, "log10_of_the_rate_per_second": {"r²SCAN": 2.0, "HSE06": 1.1, "DD-PBE0": 0.9, "HISS": -2.0, "HSE06, relaxed": 1.7}, "range_in_decades": 4.0, "H's_rate_over_D's": 2.6}, "250 °C": {"prefactor_THz": 87.0, "log10_of_the_rate_per_second": {"r²SCAN": 5.2, "HSE06": 4.6, "DD-PBE0": 4.4, "HISS": 2.3, "HSE06, relaxed": 5.0}, "range_in_decades": 2.8, "H's_rate_over_D's": 1.9}, "400 °C": {"prefactor_THz": 64.0, "log10_of_the_rate_per_second": {"r²SCAN": 7.0, "HSE06": 6.5, "DD-PBE0": 6.4, "HISS": 4.8, "HSE06, relaxed": 6.8}, "range_in_decades": 2.2, "H's_rate_over_D's": 1.6}}, "notes": ["At the end, in r²SCAN, the highest filled level lies over the conduction edge or within 0.3 eV of it, so in a larger cell the band may take its electrons."]}, {"hop": "from H on metal to a hydroxyl", "saddles_on_the_way": 1, "H_moves_Å": [2.64], "film's_change": {"furthest_move": "O by 0.36 Å", "bonds_broken": "2 In–O"}, "saddle": {"its_unstable_mode_moves_most": "H", "hydrogen": [{"nearest_O_Å": 1.463, "its_metals": "In at 1.84 Å (3 O)", "Bader_charge_e": -0.04}], "atoms_within_3.5_Å_of_the_moving_H_xyz": "H 0.00 0.00 0.00; O 0.42 -0.10 -1.40; In -1.09 -1.01 1.08; In 0.07 1.95 -1.58; O 2.53 -0.91 0.01; O -0.96 -2.69 -0.18; In -0.88 -1.55 -2.25; O -1.94 1.24 -1.76; In 2.74 1.08 0.60; O 0.05 -1.74 2.77; In 2.26 -0.53 -2.36; O -0.23 3.34 -0.06; O 2.24 2.16 -1.25; Mg -0.72 2.77 1.77", "imaginary_wavenumber_cm⁻¹": 1098}, "end": {"hydrogen_is": "a hydroxyl", "hydrogen": [{"nearest_O_Å": 1.004, "next_O_Å": 1.58, "between_those_O_Å": 2.46, "nearest_O's_metals": "In at 2.14 Å (5 O), In at 2.16 Å (6 O), In at 2.29 Å (5 O)", "Bader_charge_e": 0.63}], "trapped_electrons": {"of_the_highest_filled_level": "In with 3 O has 32% (and gains 0.87 e)"}}, "end_over_the_start_eV": {"r²SCAN": 0.05, "HSE06": -0.12, "DD-PBE0": -0.09, "HISS": 0.01, "HSE06, relaxed": -0.12}, "barrier_eV": {"r²SCAN": 1.01, "HSE06": 1.0, "DD-PBE0": 1.02, "HISS": 1.12, "HSE06, relaxed": 0.99}, "barrier's_range_across_methods": {"eV": 0.13, "percent_of_their_mean": 12}, "zero-point_change_eV": -0.03, "rates": {"100 °C": {"prefactor_THz": 23.0, "log10_of_the_rate_per_second": {"r²SCAN": -0.2, "HSE06": -0.2, "DD-PBE0": -0.4, "HISS": -1.8, "HSE06, relaxed": -0.1}, "range_in_decades": 1.7, "H's_rate_over_D's": 2.8}, "250 °C": {"prefactor_THz": 12.0, "log10_of_the_rate_per_second": {"r²SCAN": 3.4, "HSE06": 3.4, "DD-PBE0": 3.3, "HISS": 2.3, "HSE06, relaxed": 3.5}, "range_in_decades": 1.2, "H's_rate_over_D's": 1.9}, "400 °C": {"prefactor_THz": 9.1, "log10_of_the_rate_per_second": {"r²SCAN": 5.4, "HSE06": 5.4, "DD-PBE0": 5.3, "HISS": 4.6, "HSE06, relaxed": 5.5}, "range_in_decades": 1.0, "H's_rate_over_D's": 1.7}}, "notes": ["At the end, in r²SCAN, the highest filled level lies over the conduction edge or within 0.3 eV of it, so in a larger cell the band may take its electrons."]}, {"hop": "H moves among the metals", "saddles_on_the_way": 2, "H_moves_Å": [3.5], "film's_change": {"furthest_move": "O by 1.37 Å", "move_over_0.5_Å": "2 O", "bonds_broken": "1 In–O", "bonds_made": "1 Mg–O"}, "saddle": {"its_unstable_mode_moves_most": "H", "hydrogen": [{"nearest_O_Å": 2.257, "its_metals": "In at 1.73 Å (4 O), In at 2.34 Å (6 O)", "Bader_charge_e": -0.31}], "atoms_within_3.5_Å_of_the_moving_H_xyz": "H 0.00 0.00 0.00; In 0.78 0.16 -1.54; O 2.22 -0.31 0.30; O -1.47 0.65 -1.66; In 0.80 -1.74 1.35; O -1.43 -1.60 0.96; O -0.36 2.10 1.19; In -1.82 2.15 -0.24; O 0.91 -0.11 2.69; In 1.92 1.42 1.56; In -2.74 -0.86 -0.70; O 0.95 -1.46 -2.79; O 0.46 -3.36 -0.05; In -0.53 1.34 3.08", "imaginary_wavenumber_cm⁻¹": 175}, "end": {"hydrogen_is": "H on metal", "hydrogen": [{"nearest_O_Å": 2.374, "its_metals": "In at 1.80 Å (5 O), In at 2.16 Å (4 O)", "Bader_charge_e": -0.45}]}, "end_over_the_start_eV": {"r²SCAN": 1.51, "HSE06": 1.3, "DD-PBE0": 1.3, "HISS": 1.16, "HSE06, relaxed": 1.35}, "barrier_eV": {"r²SCAN": 1.9, "HSE06": 1.8, "DD-PBE0": 1.81, "HISS": 1.86, "HSE06, relaxed": 1.81}, "barrier's_range_across_methods": {"eV": 0.09, "percent_of_their_mean": 5}, "zero-point_change_eV": 0.03, "rates": {"100 °C": {"prefactor_THz": 3.5, "log10_of_the_rate_per_second": {"r²SCAN": -13.1, "HSE06": -11.8, "DD-PBE0": -11.9, "HISS": -12.6, "HSE06, relaxed": -11.9}, "range_in_decades": 1.2, "H's_rate_over_D's": 1.1}, "250 °C": {"prefactor_THz": 4.4, "log10_of_the_rate_per_second": {"r²SCAN": -5.6, "HSE06": -4.7, "DD-PBE0": -4.8, "HISS": -5.3, "HSE06, relaxed": -4.8}, "range_in_decades": 0.9, "H's_rate_over_D's": 1.1}, "400 °C": {"prefactor_THz": 4.9, "log10_of_the_rate_per_second": {"r²SCAN": -1.5, "HSE06": -0.8, "DD-PBE0": -0.9, "HISS": -1.3, "HSE06, relaxed": -0.9}, "range_in_decades": 0.7, "H's_rate_over_D's": 1.1}}}]}], "note_on_the_runs": "A run of rough relaxations has up to four, with the time of all and the steps of the longest.", "run_times": ["rough r²SCAN relaxations of a search, in our DFT code, 9 runs (145 atoms): 389 to 888 s each on 4 vCPUs (AMD EPYC, Intel Xeon).", "rough r²SCAN bands, with their saddles and descents, in our DFT code, 24 runs (145 atoms): 383 to 7,564 s each on 4 vCPUs (AMD EPYC, Intel Xeon).", "r²SCAN saddle search and single point, in our DFT code, 4 runs (145 atoms): 155 to 534 s each on 8 vCPUs (AMD EPYC, Intel Xeon).", "single points in HSE06, DD-PBE0, HISS, with the search for lower states, in our DFT code, 6 runs (145 atoms): 36 to 58 s each on one H100.", "HSE06 saddle search and single point, in our DFT code, 3 runs (145 atoms): 37 to 66 s each on one H100.", "r²SCAN relaxation and single point, in our DFT code, 3 runs (145 atoms): 138 to 422 s each on 8 vCPUs (AMD EPYC, Intel Xeon).", "HSE06 relaxation and single point, in our DFT code, 3 runs (145 atoms): 21 to 22 s each on one H100.", "the whole cell's rough r²SCAN force constants, by finite differences, in our DFT code, 4 runs (145 atoms): 147 to 190 s each on one H100."]}